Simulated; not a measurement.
{"film": "amorphous In–Ga–Zn oxide (In:Ga:Zn = 5:1:3)", "defect": "an oxygen vacancy", "series": "Oxygen vacancies in amorphous In–Ga–Zn oxide (In:Ga:Zn = 5:1:3), from site to site", "method": "Plane-wave PAW DFT in our DFT code, at the one k-point (¼, ¼, ¼) and at the film's own fixed lattice. r²SCAN found the structures, with the middle of a smooth cutoff at 330 eV in the searches and then at 540 eV. HSE06, DD-PBE0 and HISS are single points at those structures, at 510 eV. DD-PBE0 has 1/ε∞ = 0.255 of exact exchange, by the film's calculated ε∞, and HISS is a double range-separated hybrid. An even number of electrons was relaxed without spin, and then tested for a lower magnetic state in r²SCAN, but in the hybrids only at saddles with a narrow gap. \"HSE06, relaxed\" is no single point, but has each structure converged again in HSE06. At each charge DFT relaxed starting structures about the site, and for a full shell that stayed there a learned potential proposed more. The lowest form at the site was taken, which needn't be the lowest in the cell. Where hops were searched, it then settled, step by step, into any lower minimum that it reaches with its electrons kept, either over less than 0.2 eV or, if that minimum is no hop away, by a way no higher than its lowest hop. Values are for the settled form unless they say otherwise. A vacancy lies at that O site of the perfect film which is left over when all O are matched to those by the least movement, so it can move while trapped electrons stay on some of the same metals. An ionised one often settles at another site, and its main level then includes that move. Annealing, which wasn't done, would let an ionised one find lower sites and the glass close up further about it, and so raise its levels. A hop moves an O or H by over 1.5 Å to another site, or changes what an H is bonded to. It keeps any trapped electrons at every minimum and saddle on its way, and in r²SCAN has a barrier back of at least 0.15 eV. Its barrier is r²SCAN's highest saddle over the start, with no zero-point energy or correction for images. Where it has several, those within 0.1 eV of that one were tested too, and some lower ones, as where its prefactor is large. Its rate adds the waiting time over any of them that lengthens the wait by a quarter or more in some method. An untested one may still be the slowest. A rate is along that one way, and counts no time in any minimum but the start. A hop's end may fall further. A single hop may be undone, so these aren't the activation energies of diffusion. Climbing-image nudged elastic bands (NEBs) ran towards the likeliest neighbouring minima. A saddle was sought at each hump, and any that converged was relaxed down both sides, until saddles, or NEBs with no hump, joined the two ends, or a few rounds had run. The lowest hops found are given, with each sort of end in turn. Rates are from harmonic transition-state theory with quantum modes and no thermal expansion, times Skodje and Truhlar's tunnelling factor for a parabolic barrier. A prefactor is one saddle's rate divided by exp(−barrier/kT), so it includes the zero-point energy, which the barrier leaves out. Every method's rate has r²SCAN's prefactor, in which any other mode within 15 cm⁻¹ of zero counts as 15. The modes are the whole cell's, at the lower cutoff. Structures and charges are r²SCAN's. In, Ga and Zn count as bonded to O within 2.65, 2.35 and 2.5 Å, and to H within 2.45, 2.2 and 2.25. A bond to O is broken or made if it passes that by 0.15 Å on both sides. Coordinates are in Å from the O, the vacant site, the H or the middle of two H.", "film's_making": "The film is modelled by 6 cubic, periodic and stoichiometric cells of 168 atoms, with no surface and no hydrogen of their own. A learned potential cooled each from a melt, at 10 K/ps from 1,900 to 700 K, at no pressure. 2 more of this film's cells were dropped for beginning to crystallise. r²SCAN relaxed the cells to zero pressure, though a cube keeps a shear stress of about 1 GPa, and aged them: it put a vacancy (neutral, and +2) or a proton at each O, or a hydride beside each metal atom, relaxed, undid that and relaxed again, and kept any form that was over 0.04 eV lower with no O–O or metal–metal bond. A wider search can still find lower ones. A sputtered or ALD film isn't made so, and its structure may differ.", "known_errors": "At 34 sites r²SCAN's search was repeated with twice the effort and another seed. Of their 50 lowest barriers, 37 stayed within 0.05 eV. The rest moved by a median of 24%, and three several-fold, mostly as the defect began in another form. At the full cutoff and with opposite finite differences, 12 hops' r²SCAN prefactors moved by 0.08 of a decade (root mean square; 20%), but the harmonic approximation itself wasn't tested. Converged again in cells eight times as large, in r²SCAN at the lower cutoff, 61 barriers moved by 0.10 eV (root mean square; 12% of their mean), and most where the defect rearranges the film widely. Nine more had saddles whose filled level lay over r²SCAN's conduction edge or within 0.3 eV of it, and at least four of those ionised. Even with their electrons kept at the defect, the nine fell by 25% on average (17% in HSE06 at those structures), and two by over 75%. At the same structures, 31 r²SCAN barriers differed in VASP by 0.05 eV (root mean square; 6%). Against the RPA at the same structures, 36 barriers of defects with H were on average 12% lower in r²SCAN, and 7 to 8% in HSE06 and DD-PBE0, while HISS's scattered by 12%. For 24 of bare vacancies, the root mean square difference was 5% in HSE06 and DD-PBE0, 10% in r²SCAN and 14% in HISS. ", "lab_check": "We found no measured barrier or rate that is known to be this defect's, so these values are unchecked. Models of films' anneals and transistors' drift that were built on like calculations have missed their tests against measurements.", "cell": {"atoms": "In40 Ga8 Zn24 O96", "side_Å": 12.89, "film's_density_g/cm³": 6.31}, "site": "cell 1, site 163 (In2Zn), an O that was chosen at random, apart from its cell's others", "charges": [{"charge": "+2", "start": {"vacant_O_site_in_the_perfect_film": {"its_metals_(and_how_many_O_each_has)": "Zn at 1.99 Å (5 O), In at 2.05 Å (5 O), In at 2.09 Å (6 O)", "Bader_charge_e": -1.27, "electron's_potential_energy_over_the_mean_at_O_eV": 0.61}}, "search": "12 relaxations at neighbouring places, 34 NEBs and 30 saddles", "hops": [{"hop": "the vacancy moves", "saddles_on_the_way": 3, "at_the_highest": "a rearrangement on the way", "film's_change": {"furthest_move": "O by 1.84 Å", "move_over_0.5_Å": "4 O, 1 Ga, 1 In and 3 Zn", "bonds_broken": "2 In–O, 1 Ga–O and 3 Zn–O", "bonds_made": "3 In–O, 1 Ga–O and 3 Zn–O"}, "saddle": {"its_unstable_mode_moves_most": "Ga", "moving_O's_metals": "In at 2.00 Å (5 O), In at 2.16 Å (6 O), In at 2.28 Å (6 O)", "atoms_within_3.5_Å_of_the_moving_O_xyz": "O 0.00 0.00 0.00; In -0.02 -0.73 -1.86; In -1.26 1.04 1.41; In 1.74 1.47 -0.20; Ga 0.12 -1.76 2.07; O -0.09 -0.14 2.83; O 2.15 0.05 -1.87; O 0.20 2.71 0.98; O -2.77 -0.40 1.10; O 2.67 0.44 1.41; O 0.71 2.52 -1.75; O 1.67 -2.51 1.42; Zn -0.96 3.18 -0.77; O -1.95 -1.88 -2.09; Zn -3.08 -1.42 -0.61; Zn 1.64 0.80 2.97", "imaginary_wavenumber_cm⁻¹": 115}, "end": {"metals_about_the_emptied_site": "In2Ga"}, "end_over_the_start_eV": {"r²SCAN": 0.26, "HSE06": 0.24, "DD-PBE0": 0.24, "HISS": 0.19, "HSE06, relaxed": 0.25}, "barrier_eV": {"r²SCAN": 0.7, "HSE06": 0.71, "DD-PBE0": 0.71, "HISS": 0.73, "HSE06, relaxed": 0.71}, "barrier's_range_across_methods": {"eV": 0.04, "percent_of_their_mean": 5}, "zero-point_change_eV": 0.0, "rates": {"100 °C": {"prefactor_THz": 4.6, "log10_of_the_rate_per_second": {"r²SCAN": 3.2, "HSE06": 3.1, "DD-PBE0": 3.0, "HISS": 2.8, "HSE06, relaxed": 3.1}, "range_in_decades": 0.5}, "250 °C": {"prefactor_THz": 5.0, "log10_of_the_rate_per_second": {"r²SCAN": 6.0, "HSE06": 5.9, "DD-PBE0": 5.8, "HISS": 5.6, "HSE06, relaxed": 5.8}, "range_in_decades": 0.3}, "400 °C": {"prefactor_THz": 5.2, "log10_of_the_rate_per_second": {"r²SCAN": 7.5, "HSE06": 7.4, "DD-PBE0": 7.4, "HISS": 7.2, "HSE06, relaxed": 7.4}, "range_in_decades": 0.3}}}, {"hop": "the vacancy moves", "saddles_on_the_way": 1, "film's_change": {"furthest_move": "O by 2.79 Å", "move_over_0.5_Å": "8 O, 1 Zn and 1 In", "bonds_broken": "5 In–O, 1 Ga–O and 5 Zn–O", "bonds_made": "6 In–O, 1 Ga–O and 3 Zn–O"}, "saddle": {"its_unstable_mode_moves_most": "O", "moving_O's_metals": "In at 1.99 Å (5 O), In at 2.16 Å (6 O)", "atoms_within_3.5_Å_of_the_moving_O_xyz": "O 0.00 0.00 0.00; In 0.65 -1.62 0.96; In -1.79 1.10 -0.49; O -0.47 1.63 -2.08; In 2.72 -0.02 -1.07; Zn -0.27 2.14 1.98; O 1.70 1.93 1.63; Zn 0.16 0.14 -3.09; O 2.85 -0.81 0.95; O -2.89 -0.65 -1.00; O -1.20 2.94 0.44; O -1.44 -2.92 0.68; O 0.81 -1.27 2.98", "imaginary_wavenumber_cm⁻¹": 104}, "end": {"metals_about_the_emptied_site": "In3"}, "end_over_the_start_eV": {"r²SCAN": -1.13, "HSE06": -1.35, "DD-PBE0": -1.36, "HISS": -1.7}, "barrier_eV": {"r²SCAN": 0.82, "HSE06": 0.71, "DD-PBE0": 0.71, "HISS": 0.58, "HSE06, relaxed": 0.74}, "barrier's_range_across_methods": {"eV": 0.24, "percent_of_their_mean": 34}, "zero-point_change_eV": 0.02, "rates": {"100 °C": {"prefactor_THz": 0.97, "log10_of_the_rate_per_second": {"r²SCAN": 0.9, "HSE06": 2.4, "DD-PBE0": 2.4, "HISS": 4.2, "HSE06, relaxed": 1.9}, "range_in_decades": 3.3}, "250 °C": {"prefactor_THz": 1.2, "log10_of_the_rate_per_second": {"r²SCAN": 4.2, "HSE06": 5.2, "DD-PBE0": 5.2, "HISS": 6.5, "HSE06, relaxed": 4.9}, "range_in_decades": 2.3}, "400 °C": {"prefactor_THz": 1.3, "log10_of_the_rate_per_second": {"r²SCAN": 6.0, "HSE06": 6.8, "DD-PBE0": 6.8, "HISS": 7.8, "HSE06, relaxed": 6.5}, "range_in_decades": 1.8}}, "notes": ["At the end, relaxing in HSE06 led to another structure, with a move of 0.6 Å, so that has no value."]}, {"hop": "the vacancy moves", "saddles_on_the_way": 4, "at_the_highest": "a rearrangement on the way", "film's_change": {"furthest_move": "O by 2.55 Å", "move_over_0.5_Å": "4 O, 3 Zn, 1 Ga and 1 In", "bonds_broken": "2 In–O, 1 Ga–O and 3 Zn–O", "bonds_made": "4 In–O, 1 Ga–O and 3 Zn–O"}, "saddle": {"its_unstable_mode_moves_most": "O", "moving_O's_metals": "Zn at 1.99 Å (4 O), In at 2.16 Å (5 O), In at 2.23 Å (6 O)", "atoms_within_3.5_Å_of_the_moving_O_xyz": "O 0.00 0.00 0.00; Zn -1.41 1.00 0.98; In 1.21 -0.57 1.70; In 1.21 -0.92 -1.64; O 1.49 -2.17 0.22; O -0.45 0.46 2.71; In -0.71 -2.72 0.11; Ga 1.57 2.26 -0.81; O 2.40 0.85 -1.47; O -0.69 -2.19 -1.92; O 0.01 2.72 -1.60; O -2.76 1.65 -0.26; O -0.92 -2.41 2.07; Zn 0.34 2.42 2.41; O -2.00 0.44 -2.78; O -1.12 3.01 1.39", "imaginary_wavenumber_cm⁻¹": 117}, "end": {"metals_about_the_emptied_site": "In2GaZn"}, "end_over_the_start_eV": {"r²SCAN": -0.14, "HSE06": -0.34, "DD-PBE0": -0.34, "HISS": -0.57, "HSE06, relaxed": -0.32}, "barrier_eV": {"r²SCAN": 0.87, "HSE06": 0.88, "DD-PBE0": 0.88, "HISS": 0.87, "HSE06, relaxed": 0.9}, "barrier's_range_across_methods": {"eV": 0.03, "percent_of_their_mean": 4}, "zero-point_change_eV": 0.01, "other_saddles_that_slow_it": [{"over_r²SCAN's_highest_eV": {"r²SCAN": 0.0, "HSE06": -0.03, "DD-PBE0": -0.04, "HISS": -0.1}, "imaginary_wavenumber_cm⁻¹": 144, "zero-point_change_eV": 0.02, "prefactor_THz": {"100 °C": 0.98, "250 °C": 1.2, "400 °C": 1.2}}], "rates": {"100 °C": {"prefactor_THz": 2.3, "log10_of_the_rate_per_second": {"r²SCAN": 0.2, "HSE06": 0.3, "DD-PBE0": 0.2, "HISS": 0.5, "HSE06, relaxed": 0.0}, "range_in_decades": 0.5}, "250 °C": {"prefactor_THz": 2.6, "log10_of_the_rate_per_second": {"r²SCAN": 3.6, "HSE06": 3.7, "DD-PBE0": 3.6, "HISS": 3.9, "HSE06, relaxed": 3.5}, "range_in_decades": 0.4}, "400 °C": {"prefactor_THz": 2.8, "log10_of_the_rate_per_second": {"r²SCAN": 5.5, "HSE06": 5.5, "DD-PBE0": 5.5, "HISS": 5.7, "HSE06, relaxed": 5.4}, "range_in_decades": 0.4}}, "notes": ["Its rates count the other saddle given too, while the barrier and the prefactor beside them are those of r²SCAN's highest alone. A height over it is from single points at both saddles, as the search left them, with spin tested only at a narrow gap. Relaxed HSE06 takes HSE06's."]}]}, {"charge": "0", "start": {"vacant_O_site_in_the_perfect_film": {"its_metals_(and_how_many_O_each_has)": "Zn at 1.99 Å (5 O), In at 2.05 Å (5 O), In at 2.09 Å (6 O)", "Bader_charge_e": -1.27, "electron's_potential_energy_over_the_mean_at_O_eV": 0.61}, "trapped_electrons": {"of_the_highest_filled_level": "In with 3 O has 26% (and gains 0.81 e), In with 5 O has 9% (and gains 0.27 e)", "closest_of_those_metals": "In–In at 2.94 Å, against 3.68 in the perfect film"}}, "search": "13 relaxations at neighbouring places, 20 NEBs and 18 saddles", "ionising": "It can give electrons to the conduction band. In r²SCAN the lowest such way found has its top 0.37 eV over the start. That is only an upper bound, and has no rate, since the band lies well over its true edge at this k-point. That way is lower than any hop that was found at this charge, so in r²SCAN it would probably ionise first.", "hops": [{"hop": "the vacancy moves", "saddles_on_the_way": 2, "film's_change": {"furthest_move": "O by 2.97 Å", "move_over_0.5_Å": "3 O, 1 In and 1 Zn", "bonds_broken": "5 In–O and 1 Zn–O", "bonds_made": "3 In–O and 3 Zn–O"}, "saddle": {"its_unstable_mode_moves_most": "O", "moving_O's_metals": "In at 2.02 Å (5 O), In at 2.05 Å (5 O)", "atoms_within_3.5_Å_of_the_moving_O_xyz": "O 0.00 0.00 0.00; In -0.32 1.81 -0.85; In 1.75 -0.97 0.46; O 0.26 -2.63 0.43; Zn -0.72 -1.84 1.90; In -2.95 -0.14 -0.24; O -2.33 -0.67 1.71; O 2.60 -0.56 -1.46; O -2.21 2.14 0.28; In -0.82 -2.81 -1.50; O 1.24 2.09 -2.32; O 2.37 -0.70 2.43; O -0.21 1.87 2.93; Zn 1.54 2.64 1.69; O 0.45 3.46 0.21", "imaginary_wavenumber_cm⁻¹": 102}, "end": {"trapped_electrons": {"of_the_highest_filled_level": "In with 4 O has 21% (and gains 0.69 e), In with 5 O has 6% (and gains 0.21 e), In with 5 O has 5% (and gains 0.16 e)", "closest_of_those_metals": "In–In at 3.26 Å, against 3.29 in the perfect film"}, "metals_about_the_emptied_site": "In4"}, "end_over_the_start_eV": {"r²SCAN": 0.77, "HSE06": 0.76, "DD-PBE0": 0.77, "HISS": 0.78, "HSE06, relaxed": 0.76}, "barrier_eV": {"r²SCAN": 1.53, "HSE06": 1.66, "DD-PBE0": 1.73, "HISS": 2.05, "HSE06, relaxed": 1.65}, "barrier's_range_across_methods": {"eV": 0.52, "percent_of_their_mean": 30}, "zero-point_change_eV": -0.05, "rates": {"100 °C": {"prefactor_THz": 310.0, "log10_of_the_rate_per_second": {"DD-PBE0": -8.8}}, "250 °C": {"prefactor_THz": 270.0, "log10_of_the_rate_per_second": {"DD-PBE0": -2.2}}, "400 °C": {"prefactor_THz": 260.0, "log10_of_the_rate_per_second": {"DD-PBE0": 1.5}}}, "notes": ["At the saddle, in r²SCAN, HSE06, HISS and relaxed HSE06, the highest filled level lies over the conduction edge or within 0.3 eV of it, so in a larger cell the band may take its electrons."]}]}], "note_on_the_runs": "A run of rough relaxations has up to four, with the time of all and the steps of the longest.", "run_times": ["rough r²SCAN relaxations of a search, in our DFT code, 7 runs (167 atoms): 98 to 462 s each on 8 vCPUs (AMD EPYC, Intel Xeon).", "rough r²SCAN bands, with their saddles and descents, in our DFT code, 54 runs (167 atoms): 104 to 1,505 s each on 8 vCPUs (AMD EPYC, Intel Xeon).", "r²SCAN saddle search and single point, in our DFT code, 5 runs (167 atoms): 324 to 492 s each on 8 vCPUs (AMD EPYC, Intel Xeon).", "single points in HSE06, DD-PBE0, HISS, with the search for lower states, in our DFT code, 8 runs (167 atoms): 37 to 96 s each on one H200.", "HSE06 saddle search and single point, in our DFT code, 4 runs (167 atoms): 27 to 39 s each on one H200.", "r²SCAN relaxation and single point, in our DFT code, 4 runs (167 atoms): 221 to 317 s each on 8 vCPUs (AMD EPYC).", "HSE06 relaxation and single point, in our DFT code, 4 runs (167 atoms): 24 to 29 s each on one H200.", "the whole cell's rough r²SCAN force constants, by finite differences, in our DFT code, 6 runs (167 atoms): 171 to 223 s each on one H200.", "the whole cell's rough r²SCAN force constants, by finite differences, in our DFT code, 2 runs (167 atoms): 217 to 219 s each on one H100.", "single points in r²SCAN, HSE06, DD-PBE0, HISS, with the search for lower states, in our DFT code, 3 runs (167 atoms): 40 to 41 s each on one H100."]}